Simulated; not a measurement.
{"series": "Thermal ALD from RuO4 and Al(N(CH3)2)3 and then H2", "what_changes": "the film or its face", "about": "These values are gathered from the members' own records, and the series may have further members that aren't given here. A pair of members is compared in the methods that have both. The methods disagree on it if two put it in opposite orders, each by more than any stated margin, and it's otherwise too close to tell if one is within that margin. Signs are counted likewise. A percentage is null where the mean size is within the margin. Agreement between methods doesn't show that they're right.", "quantities": [{"quantity": "the width of the film's window of self-limited growth up to 400 °C, in K (25 for each temperature in it)", "methods_and_checks": ["Our own mean-field simulations of thermal ALD on one face of the film, every 25 °C from 50 to 650 °C, with rate constants from plane-wave DFT: rev-vdW-DF2's structures and vibrations, and each functional's single points. Doses are 10 Pa of the precursor for 2 s and 100 Pa of each co-reactant for 10 s. optB88-vdW is close kin to rev-vdW-DF2, and RPBE has no dispersion, which can give a molecule a false barrier to landing. The model has only the film's own surface and buries free carbon only where a quantity says so, so it can miss the decomposition that ends a real window. It assumes that by-products never return, so that an uphill cycle can run, that a dose of Si or B limits itself, and that just one layer of a compound film can react in a cycle, and mixes freely. It also assumes that H and a co-reactant's own species don't crowd the precursor's, though in DFT's layers they do. Many windows rest on that, so a note gives rev-vdW-DF2's value with shared crowding where it differs. Each cycle has its own list of steps, whose choice can change a carbon-bearing precursor's growth hundreds of times, and decide whether there is any. A full layer can jam, since a step's products need their whole size in it, which can give a false lack of growth. Growth can be very sensitive to those sizes: making one residue 7% smaller cut one cycle's a hundredfold, and giving fragments that differ only in H their own sizes, in place of one, moved some onsets by over 200 K, in several functionals alike. Growth counts as the film's where it's near its composition, the precursor doesn't go on depositing with its residues, and no one foreign solid stays favoured, with over one atom a nm² of its foreign elements on the face, through all the doses (in unlimited growth, the precursor's) of the last cycle, or of most of the last ones where they swing. One usually is after some dose, so a real film may be impure. Growth doesn't count as self-limited where a longer dose of the precursor, or of a co-reactant with Al or Zn, was found to raise the deposit steeply, to several layers. All four functionals put every checked deposition from a halide, a carbonyl or RuO4 too far uphill, by about half of its enthalpy's mean size, so a lack of growth, or etching, may be false even where they agree. This model missed our pass mark against published processes (70% of each outcome right, and temperatures within 50 K, better than guessing their median and 75% in order). So did an earlier version, whose cases guided its changes. It ran at its own doses, on flat faces, and is fitted to no case, but wasn't built blind to any. Growth counted, self-limited or not, at any temperature that the paper tried, unless one foreign solid stayed favoured. The figures are rev-vdW-DF2's. Its new cases are too few for a pass. Of 6 processes that grew the metal, it grew it in 3, but all of those are just old cases with one more dose. In 6 that grew an oxide or a nitride, it grew no metal, but nothing else either. For 7 precursors, its temperatures of decomposition were a mean 219 K from the published ones (42% of the absolute temperature; +162 K with its sign), or 120 K (23%; +40 K) if their carbon can become graphite, against 85 K for guessing their median. Many of the published ones are only upper bounds, and one is disputed. On the old cases, which are no test of the changes, it grew the metal in 19 of the 24 that did (RPBE in 4, and rev-vdW-DF2 in 2 if every adsorbate crowds every other), and wrongly in 3 of the 11 that didn't. It was off by 78 K (16%; +58 K) in 18 lowest reported temperatures of growth, against 47 K for guessing, and by 267 K (50%; +255 K) in 8 of decomposition, or 126 K (24%; +37 K) with graphite, against 86 K. Temperatures outside 50 to 650 °C count as those ends, and without graphite 9 of the 15 precursors didn't decompose below 650 °C. Most of the processes that grew the metal burn the ligands of Ru, Rh or Ir, and none confirms the model's growth from a chloride, or of a silicide or an aluminide. The model also missed our pass mark on published processes for Co, Cu, Ni, Pt, W and four nitrides, with no silicide or aluminide among them. They were listed beforehand, but the model was then changed after runs on closely related cycles, and a few weren't calculated. In rev-vdW-DF2 it grew the metal in 13 of 15 that did (7 if every adsorbate crowds every other, and 4 in RPBE), though two of those were only a Cu precursor's own decomposition. The count stayed at 13 until more of nitrogen's steps were added, which made it 14, but that came after these results had been seen, so the gain is no test. It grew the metal in just 2 of 12 more that had been set aside as poorer tests. It grew a conducting nitride in 2 of 10 that did, and only from 450 °C. Of 28 that gave an oxide, another nitride or nothing, it wrongly grew the conductor in 11 (4 with that crowding), and nothing in 14. With O₂ or O₃ as the only co-reactant, all 12 processes of Co, Cu, Ni and W really gave oxides, but it gave the metal in 7. It was off by a mean 122 K (23% of the absolute temperature; +89 K with its sign) in 11 lowest reported temperatures of growth, most of all on the nitrides, against 79 K for guessing their median. In 11 temperatures of decomposition, many only bounds and none on Cu or Ni, it was off by 264 K (51%; +264 K), or 135 K (26%; +84 K) with graphite, against 66 K. Those figures count as 650 °C the 2 that didn't grow below that, and the 7 that didn't decompose (1 with graphite)."], "members": [{"member": "RuAl(100)", "note": "RuO3 leaves as fast as its vapour pressure in the model allows at 425 to 475 °C in rev-vdW-DF2. That rate is an upper bound, and the pressure can be several powers of ten off, so any etching, onset or end of growth there is unsure. Near or below the simulated amounts of O*, DFT's layers rebuild the face or react, so their saturation is unsure, and a real face may go on reacting.", "rev-vdW-DF2": 0.0, "r²SCAN+rVV10": 0.0, "optB88-vdW": 0.0, "RPBE": 0.0}, {"member": "RuAl(110)", "note": "RuO3 leaves as fast as its vapour pressure in the model allows at 425 to 450 °C in rev-vdW-DF2; 625 to 650 °C in r²SCAN+rVV10; 450 to 475 and 525 °C in optB88-vdW. That rate is an upper bound, and the pressure can be several powers of ten off, so any etching, onset or end of growth there is unsure. Near or below the simulated amounts of O*, DFT's layers rebuild the face or react, so their saturation is unsure, and a real face may go on reacting.", "rev-vdW-DF2": 0.0, "r²SCAN+rVV10": 0.0, "optB88-vdW": 0.0, "RPBE": 0.0}], "agreement": {"margin": 25.0, "all methods but RPBE": {"on_each_member's_sign": {"agree": 0, "disagree": 0, "too_close_to_tell": 2}, "on_each_pair's_order": {"agree": 0, "disagree": 0, "too_close_to_tell": 1}}, "all methods": {"on_each_member's_sign": {"agree": 0, "disagree": 0, "too_close_to_tell": 2}, "on_each_pair's_order": {"agree": 0, "disagree": 0, "too_close_to_tell": 1}}, "r²SCAN+rVV10 against rev-vdW-DF2": {"on_each_member's_sign": {"agree": 0, "disagree": 0, "too_close_to_tell": 2}, "on_each_pair's_order": {"agree": 0, "disagree": 0, "too_close_to_tell": 1}, "mean_difference": 0.0, "mean_absolute_difference_as_percent_of_the_mean_size": null, "mean_absolute_difference_in_changes_between_members_as_percent_of_their_mean_size": null}, "optB88-vdW against rev-vdW-DF2": {"on_each_member's_sign": {"agree": 0, "disagree": 0, "too_close_to_tell": 2}, "on_each_pair's_order": {"agree": 0, "disagree": 0, "too_close_to_tell": 1}, "mean_difference": 0.0, "mean_absolute_difference_as_percent_of_the_mean_size": null, "mean_absolute_difference_in_changes_between_members_as_percent_of_their_mean_size": null}, "RPBE against rev-vdW-DF2": {"on_each_member's_sign": {"agree": 0, "disagree": 0, "too_close_to_tell": 2}, "on_each_pair's_order": {"agree": 0, "disagree": 0, "too_close_to_tell": 1}, "mean_difference": 0.0, "mean_absolute_difference_as_percent_of_the_mean_size": null, "mean_absolute_difference_in_changes_between_members_as_percent_of_their_mean_size": null}}}]}